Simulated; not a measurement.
{"formula": "Fr2NbBr5Cl", "space_group": "I4mm", "property": "a calculation that gave no result", "of": {"calculation": "magnetocrystalline anisotropy", "settings": {"functional": "r2SCAN", "self-consistent": false}}, "method": {"name": "magnetocrystalline anisotropy, for the crystal as relaxed in r²SCAN+rVV10", "program": "dft"}, "notes": ["The remaining notes are on the crystal's structure and ground state.", "Nearly all the compounds of Fr from which the hull is built are copies of like elements' compounds, so a missing competing phase is likelier than usual.", "Without a U, the gap in r²SCAN+rVV10 of a compound with moments on an open d shell can be several times too narrow.", "r²SCAN+rVV10 can choose the wrong magnetic order, or give one to a crystal that really has none."], "structure": {"cell": {"a": 7.738, "c": 10.433}, "sites": [["Fr", "4b", 0, 0.5, 0], ["Nb", "2a", 0, 0, 0.2483], ["Br", "2a", 0, 0, 0.4934], ["Br", "8c", 0.2383, 0.2383, 0.25], ["Cl", "2a", 0, 0, 0.02]], "relaxed_in": "r²SCAN+rVV10", "starting_structure": "a guess, made by putting other elements into another crystal's structure, with its cell estimated from like compounds, by learned potentials and a fit to DFT's volumes"}, "ground_state": {"method": "r²SCAN+rVV10", "program": "dft", "energy_above_hull_meV_per_atom": 1, "magnetic_order": "antiferromagnetic"}, "notes_on_the_results": {"notes": ["The anisotropy is not settled, since the spins' response to spin–orbit coupling could not be solved in second variation. Self-consistent runs, which don't need that response, weren't made."]}, "run_times": {"this_calculation": ["r²SCAN single point with force-theorem magnetic anisotropy, stopped by an error (18 atoms, 32 k-points, spin-polarised): 80 s on 16 vCPUs (AMD EPYC).", "r²SCAN single point (18 atoms, 32 k-points, spin-polarised): 2.8 min on 4 vCPUs (Intel Xeon).", "pymatgen, Ewald sums of magnetic dipoles: 1 s on 4 vCPUs (AMD EPYC).", "Together these used 33 vCPU-minutes."]}}